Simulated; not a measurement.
{"film": "amorphous In–Ga–Zn oxide (In:Ga:Zn = 4:1:1)", "defect": "an oxygen vacancy", "series": "Oxygen vacancies in amorphous In–Ga–Zn oxide (In:Ga:Zn = 4:1:1), from site to site", "method": "Plane-wave PAW DFT in our DFT code, at the one k-point (¼, ¼, ¼) and at the film's own fixed lattice. r²SCAN found the structures, with the middle of a smooth cutoff at 330 eV in the searches and then at 540 eV. HSE06, DD-PBE0 and HISS are single points at those structures, at 510 eV. DD-PBE0 has 1/ε∞ = 0.257 of exact exchange, by the film's calculated ε∞, and HISS is a double range-separated hybrid. An even number of electrons was relaxed without spin, and then tested for a lower magnetic state in r²SCAN, but in the hybrids only at saddles with a narrow gap. \"HSE06, relaxed\" is no single point, but has each structure converged again in HSE06. At each charge DFT relaxed starting structures about the site, and for a full shell that stayed there a learned potential proposed more. The lowest form at the site was taken, which needn't be the lowest in the cell. Where hops were searched, it then settled, step by step, into any lower minimum that it reaches with its electrons kept, either over less than 0.2 eV or, if that minimum is no hop away, by a way no higher than its lowest hop. Values are for the settled form unless they say otherwise. A vacancy lies at that O site of the perfect film which is left over when all O are matched to those by the least movement, so it can move while trapped electrons stay on some of the same metals. An ionised one often settles at another site, and its main level then includes that move. Annealing, which wasn't done, would let an ionised one find lower sites and the glass close up further about it, and so raise its levels. A hop moves an O or H by over 1.5 Å to another site, or changes what an H is bonded to. It keeps any trapped electrons at every minimum and saddle on its way, and in r²SCAN has a barrier back of at least 0.15 eV. Its barrier is r²SCAN's highest saddle over the start, with no zero-point energy or correction for images. Where it has several, those within 0.1 eV of that one were tested too, and some lower ones, as where its prefactor is large. Its rate adds the waiting time over any of them that lengthens the wait by a quarter or more in some method. An untested one may still be the slowest. A rate is along that one way, and counts no time in any minimum but the start. A hop's end may fall further. A single hop may be undone, so these aren't the activation energies of diffusion. Climbing-image nudged elastic bands (NEBs) ran towards the likeliest neighbouring minima. A saddle was sought at each hump, and any that converged was relaxed down both sides, until saddles, or NEBs with no hump, joined the two ends, or a few rounds had run. The lowest hops found are given, with each sort of end in turn. Rates are from harmonic transition-state theory with quantum modes and no thermal expansion, times Skodje and Truhlar's tunnelling factor for a parabolic barrier. A prefactor is one saddle's rate divided by exp(−barrier/kT), so it includes the zero-point energy, which the barrier leaves out. Every method's rate has r²SCAN's prefactor, in which any other mode within 15 cm⁻¹ of zero counts as 15. The modes are the whole cell's, at the lower cutoff. Structures and charges are r²SCAN's. In, Ga and Zn count as bonded to O within 2.65, 2.35 and 2.5 Å, and to H within 2.45, 2.2 and 2.25. A bond to O is broken or made if it passes that by 0.15 Å on both sides. Coordinates are in Å from the O, the vacant site, the H or the middle of two H.", "film's_making": "The film is modelled by 7 cubic, periodic and stoichiometric cells of 174 atoms, with no surface and no hydrogen of their own. A learned potential cooled each from a melt, at 10 K/ps from 1,900 to 700 K, at no pressure. 1 more of this film's cells was dropped for beginning to crystallise. r²SCAN relaxed the cells to zero pressure, though a cube keeps a shear stress of about 1 GPa, and aged them: it put a vacancy (neutral, and +2) or a proton at each O, or a hydride beside each metal atom, relaxed, undid that and relaxed again, and kept any form that was over 0.04 eV lower with no O–O or metal–metal bond. A wider search can still find lower ones. A sputtered or ALD film isn't made so, and its structure may differ.", "known_errors": "At 34 sites r²SCAN's search was repeated with twice the effort and another seed. Of their 50 lowest barriers, 37 stayed within 0.05 eV. The rest moved by a median of 24%, and three several-fold, mostly as the defect began in another form. At the full cutoff and with opposite finite differences, 12 hops' r²SCAN prefactors moved by 0.08 of a decade (root mean square; 20%), but the harmonic approximation itself wasn't tested. Converged again in cells eight times as large, in r²SCAN at the lower cutoff, 61 barriers moved by 0.10 eV (root mean square; 12% of their mean), and most where the defect rearranges the film widely. Nine more had saddles whose filled level lay over r²SCAN's conduction edge or within 0.3 eV of it, and at least four of those ionised. Even with their electrons kept at the defect, the nine fell by 25% on average (17% in HSE06 at those structures), and two by over 75%. At the same structures, 31 r²SCAN barriers differed in VASP by 0.05 eV (root mean square; 6%). Against the RPA at the same structures, 36 barriers of defects with H were on average 12% lower in r²SCAN, and 7 to 8% in HSE06 and DD-PBE0, while HISS's scattered by 12%. For 24 of bare vacancies, the root mean square difference was 5% in HSE06 and DD-PBE0, 10% in r²SCAN and 14% in HISS. ", "lab_check": "We found no measured barrier or rate that is known to be this defect's, so these values are unchecked. Models of films' anneals and transistors' drift that were built on like calculations have missed their tests against measurements.", "cell": {"atoms": "In48 Ga12 Zn12 O102", "side_Å": 13.18, "film's_density_g/cm³": 6.37}, "site": "cell 3, site 84 (In3Ga), an O that was chosen at random, apart from its cell's others", "charges": [{"charge": "+2", "start": {"vacant_O_site_in_the_perfect_film": {"its_metals_(and_how_many_O_each_has)": "Ga at 1.98 Å (5 O), In at 2.11 Å (6 O), In at 2.23 Å (5 O), In at 2.43 Å (6 O)", "Bader_charge_e": -1.32, "electron's_potential_energy_over_the_mean_at_O_eV": 0.11}}, "search": "10 relaxations at neighbouring places, 19 NEBs and 22 saddles", "hops": [{"hop": "the vacancy moves", "saddles_on_the_way": 3, "at_the_highest": "a rearrangement on the way", "film's_change": {"furthest_move": "O by 1.98 Å", "move_over_0.5_Å": "7 O, 2 Zn, 3 In and 1 Ga", "bonds_broken": "6 In–O, 1 Ga–O and 3 Zn–O", "bonds_made": "6 In–O, 1 Ga–O and 3 Zn–O"}, "saddle": {"its_unstable_mode_moves_most": "O", "moving_O's_metals": "Ga at 1.87 Å (4 O), In at 2.34 Å (5 O)", "atoms_within_3.5_Å_of_the_moving_O_xyz": "O 0.00 0.00 0.00; Ga -1.57 -0.02 -1.03; In 0.25 -1.50 1.78; Zn 1.95 -0.87 -1.52; In 2.12 1.16 1.10; In -1.56 1.52 1.55; O -1.23 1.27 -2.24; O 2.13 -0.73 1.82; In 0.00 2.69 -1.21; O -2.94 0.54 0.13; O -0.49 -2.94 0.45; O -1.06 -0.21 2.86; O 0.42 2.01 2.41; O -2.23 -1.58 -1.79; O 1.91 2.65 -0.32; Ga -1.29 -3.02 -1.19", "imaginary_wavenumber_cm⁻¹": 124}, "end": {"metals_about_the_emptied_site": "Ga2Zn"}, "end_over_the_start_eV": {"r²SCAN": -0.08, "HSE06": -0.06, "DD-PBE0": -0.07, "HISS": -0.12, "HSE06, relaxed": -0.08}, "barrier_eV": {"r²SCAN": 0.3, "HSE06": 0.37, "DD-PBE0": 0.38, "HISS": 0.44, "HSE06, relaxed": 0.37}, "barrier's_range_across_methods": {"eV": 0.14, "percent_of_their_mean": 37}, "zero-point_change_eV": -0.04, "other_saddles_that_slow_it": [{"over_r²SCAN's_highest_eV": {"r²SCAN": 0.0, "HSE06": -0.03, "DD-PBE0": -0.03, "HISS": -0.05}, "imaginary_wavenumber_cm⁻¹": 110, "zero-point_change_eV": -0.02, "prefactor_THz": {"100 °C": 7.4, "250 °C": 7.2, "400 °C": 7.1}}, {"over_r²SCAN's_highest_eV": {"r²SCAN": -0.04, "HSE06": -0.09, "DD-PBE0": -0.09, "HISS": -0.09}, "imaginary_wavenumber_cm⁻¹": 145, "zero-point_change_eV": -0.02, "prefactor_THz": {"100 °C": 7.4, "250 °C": 6.9, "400 °C": 6.7}}], "rates": {"100 °C": {"prefactor_THz": 70.0, "log10_of_the_rate_per_second": {"r²SCAN": 8.7, "HSE06": 8.1, "DD-PBE0": 8.0, "HISS": 7.4, "HSE06, relaxed": 8.1}, "range_in_decades": 1.3}, "250 °C": {"prefactor_THz": 64.0, "log10_of_the_rate_per_second": {"r²SCAN": 9.8, "HSE06": 9.4, "DD-PBE0": 9.3, "HISS": 8.9, "HSE06, relaxed": 9.4}, "range_in_decades": 0.9}, "400 °C": {"prefactor_THz": 62.0, "log10_of_the_rate_per_second": {"r²SCAN": 10.4, "HSE06": 10.1, "DD-PBE0": 10.0, "HISS": 9.7, "HSE06, relaxed": 10.1}, "range_in_decades": 0.7}}, "notes": ["Its rates count the other saddles given too, while the barrier and the prefactor beside them are those of r²SCAN's highest alone. A height over it is from single points at both saddles, as the search left them, with spin tested only at a narrow gap. Relaxed HSE06 takes HSE06's."]}, {"hop": "the vacancy moves", "saddles_on_the_way": 1, "film's_change": {"furthest_move": "O by 1.57 Å", "move_over_0.5_Å": "1 O", "bonds_broken": "1 In–O", "bonds_made": "2 In–O"}, "saddle": {"its_unstable_mode_moves_most": "O", "moving_O's_metals": "In at 2.07 Å (5 O), In at 2.11 Å (5 O), In at 2.65 Å (6 O)", "atoms_within_3.5_Å_of_the_moving_O_xyz": "O 0.00 0.00 0.00; In -2.06 -0.17 0.00; In 1.93 -0.65 -0.54; In -0.23 1.08 -2.41; O -1.35 -1.97 1.39; In -0.15 -0.72 2.72; O -1.97 1.59 -1.33; O 1.86 0.76 -2.10; O 1.51 -2.64 -0.55; O -1.38 2.49 1.59; O 0.47 3.01 -1.24; O 0.95 0.95 3.10; O 3.34 0.52 0.49; In 2.49 2.28 -0.66; Zn 0.43 2.63 2.19; In -0.10 -3.44 0.45", "imaginary_wavenumber_cm⁻¹": 155}, "end": {"metals_about_the_emptied_site": "In3Zn"}, "end_over_the_start_eV": {"r²SCAN": 0.06, "HSE06": 0.0, "DD-PBE0": -0.01, "HISS": -0.12, "HSE06, relaxed": -0.01}, "barrier_eV": {"r²SCAN": 0.33, "HSE06": 0.32, "DD-PBE0": 0.32, "HISS": 0.31, "HSE06, relaxed": 0.32}, "barrier's_range_across_methods": {"eV": 0.02, "percent_of_their_mean": 7}, "zero-point_change_eV": 0.01, "rates": {"100 °C": {"prefactor_THz": 2.3, "log10_of_the_rate_per_second": {"r²SCAN": 7.9, "HSE06": 8.0, "DD-PBE0": 8.0, "HISS": 8.2, "HSE06, relaxed": 8.1}, "range_in_decades": 0.3}, "250 °C": {"prefactor_THz": 2.4, "log10_of_the_rate_per_second": {"r²SCAN": 9.2, "HSE06": 9.3, "DD-PBE0": 9.3, "HISS": 9.4, "HSE06, relaxed": 9.3}, "range_in_decades": 0.2}, "400 °C": {"prefactor_THz": 2.5, "log10_of_the_rate_per_second": {"r²SCAN": 10.0, "HSE06": 10.0, "DD-PBE0": 10.0, "HISS": 10.1, "HSE06, relaxed": 10.0}, "range_in_decades": 0.2}}}, {"hop": "the vacancy moves", "saddles_on_the_way": 2, "film's_change": {"furthest_move": "O by 2.00 Å", "move_over_0.5_Å": "4 O and 3 Zn", "bonds_broken": "3 Zn–O", "bonds_made": "1 In–O, 1 Ga–O and 2 Zn–O"}, "saddle": {"its_unstable_mode_moves_most": "O", "moving_O's_metals": "Ga at 1.82 Å (4 O), In at 2.05 Å (5 O)", "atoms_within_3.5_Å_of_the_moving_O_xyz": "O 0.00 0.00 0.00; Ga 0.36 -0.13 -1.78; In 0.32 1.65 1.17; Zn -2.58 -0.64 0.30; In 1.79 -1.51 1.39; O 0.84 -0.10 2.63; O -0.82 -1.62 -2.20; O 0.60 1.46 -2.58; O 1.73 -1.30 -2.24; O -2.17 -0.62 2.15; O 1.32 -2.95 0.02; O 0.27 3.35 -0.23; Ga 0.69 -2.81 -1.74", "imaginary_wavenumber_cm⁻¹": 122}, "end": {"metals_about_the_emptied_site": "InGaZn2"}, "end_over_the_start_eV": {"r²SCAN": 0.01, "HSE06": 0.0, "DD-PBE0": -0.01, "HISS": -0.04, "HSE06, relaxed": 0.0}, "barrier_eV": {"r²SCAN": 0.33, "HSE06": 0.33, "DD-PBE0": 0.33, "HISS": 0.36, "HSE06, relaxed": 0.34}, "barrier's_range_across_methods": {"eV": 0.03, "percent_of_their_mean": 9}, "zero-point_change_eV": -0.01, "rates": {"100 °C": {"prefactor_THz": 2.2, "log10_of_the_rate_per_second": {"r²SCAN": 7.9, "HSE06": 7.9, "DD-PBE0": 7.8, "HISS": 7.5, "HSE06, relaxed": 7.8}, "range_in_decades": 0.4}, "250 °C": {"prefactor_THz": 2.2, "log10_of_the_rate_per_second": {"r²SCAN": 9.1, "HSE06": 9.2, "DD-PBE0": 9.1, "HISS": 8.9, "HSE06, relaxed": 9.1}, "range_in_decades": 0.3}, "400 °C": {"prefactor_THz": 2.2, "log10_of_the_rate_per_second": {"r²SCAN": 9.9, "HSE06": 9.9, "DD-PBE0": 9.8, "HISS": 9.6, "HSE06, relaxed": 9.8}, "range_in_decades": 0.2}}}]}], "note_on_the_runs": "A run of rough relaxations has up to four, with the time of all and the steps of the longest.", "run_times": ["rough r²SCAN relaxations of a search, in our DFT code, 3 runs (173 atoms): 181 to 406 s each on 8 vCPUs (AMD EPYC).", "rough r²SCAN bands, with their saddles and descents, in our DFT code, 19 runs (173 atoms): 223 to 1,201 s each on 8 vCPUs (AMD EPYC).", "r²SCAN saddle search and single point, in our DFT code, 3 runs (173 atoms): 304 to 343 s each on 8 vCPUs (AMD EPYC).", "single points in HSE06, DD-PBE0, HISS, with the search for lower states, in our DFT code, 6 runs (173 atoms): 39 to 56 s each on one H200.", "HSE06 saddle search and single point, in our DFT code, 3 runs (173 atoms): 30 to 36 s each on one H200.", "r²SCAN relaxation and single point, in our DFT code, 3 runs (173 atoms): 256 to 320 s each on 8 vCPUs (AMD EPYC).", "HSE06 relaxation and single point, in our DFT code, 3 runs (173 atoms): 24 to 29 s each on one H200.", "the whole cell's rough r²SCAN force constants, by finite differences, in our DFT code, 4 runs (173 atoms): 187 to 230 s each on one H200.", "the whole cell's rough r²SCAN force constants, by finite differences, in our DFT code, 2 runs (173 atoms): 190 to 201 s each on one H100.", "single points in r²SCAN, HSE06, DD-PBE0, HISS, with the search for lower states, in our DFT code, 4 runs (173 atoms): 42 to 62 s each on one H100."]}